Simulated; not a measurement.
{"material": "F-43m InP(111)B on P-3m1 GeSb₄Te₇(0001)", "family": "junctions of semiconductors and insulators", "design": {"substrate": "GeSb4Te7", "film": "InP", "fit": 1}, "method": "Our DFT code. r²SCAN+rVV10 with PAW at 480 eV and a dipole correction, on two stoichiometric slabs that meet at one interface, in vacuum. A metal's slab is about 12 Å thick, and another's about 18 to 22 Å, or less in the densest crystals. The learned potential PET-MAD, with D3, thins the strained film, relaxes each slab's far face, and searches the placings of a few stored endings. It moves a magnetic metal, and some other magnets, only as a whole, and those thin as a usual metal does. For up to three pairs of endings, DFT then relaxes up to 6 Å on each side of the interface, with the rest of the film rigid, and the same atoms of each slab alone. The values are those of the pair with the highest work of separation less the cost of its two cuts, which is the potential's less what the bare slabs gain in DFT. Band edges are the unstrained bulk crystals' in HSE06, plus spin–orbit shifts from r²SCAN in VASP where an element is as heavy as Cu (in a magnet, only with Se, Br, Te or I). They are lined up by the atoms' potentials in each slab's middle, and followed to the interface along any field there. Where a metal's carriers enter r²SCAN's own bands, they are read just behind the relaxed atoms. The crystals were relaxed once beforehand in VASP's r²SCAN+rVV10, and PET-MAD ranked their faces.", "check_against_measurements": {"summary": "The valence offsets were compared with published measurements on 103 pairs, whatever face was measured, and the conduction offsets on 40, many of them derived from measured gaps. They were 0.91 and 0.93 eV off (root mean square). Half of the valence offsets were within 0.38 eV, but 19 missed by over 1 eV, and the worst by 3.9 eV. Sorted afterwards, those with a face that is said to be made neutral by a partly filled plane, or with a warning of a field, did no better than predicting no change, and those with a gap of over 6 eV were about 1.2 eV off. The work and the dipole are unchecked. About a fifth of the library was added after this comparison: most of its magnets, ordered alloys and semimetals, every crystal of over 24 atoms, and those with Pr, Nd or a noble gas.", "properties": {"valence offset": {"bar": "missed, with a mean error in a change of 0.92 eV, against a bar of 0.35 and 1.76 for predicting no change", "least_change_taken_as_resolved": "0.95 eV"}, "conduction offset": {"bar": "missed, with a mean error in a change of 0.70 eV, against a bar of 0.35 and 1.42 for predicting no change", "least_change_taken_as_resolved": "0.95 eV"}}}, "known_limit": "Our DFT code often warns that a k-mesh, which is shifted off Γ, lacks the crystal's symmetry. For 107 bulk crystals with that warning, the HSE06 gaps were within 0.1 eV of VASP's. Its effect on the slabs is untested.", "no_result": "The band edges of bulk GeSb₄Te₇ couldn't be calculated, so no DFT was run on the interface. The electrons did not reach self-consistency.", "run_times": ["structure search with the learned potential PET-MAD and D3 (104 atoms): 174 s on 16 vCPUs (AMD EPYC).", "r²SCAN+rVV10 potentials and edges of a bulk crystal in our DFT code, 2 runs (2 to 12 atoms): 13 to 17 s each on 16 vCPUs (AMD EPYC, Intel Xeon).", "HSE06 band edges of a bulk crystal in our DFT code, 2 runs (2 to 12 atoms): 19 to 36 s each on 16 vCPUs (AMD EPYC, Intel Xeon)."]}